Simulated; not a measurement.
{"formula": "GdTeAt", "space_group": "Pmmn", "property": "magnetic ordering temperature, exchange couplings and magnons", "method": {"name": "r²SCAN+rVV10 fit to collinear orders' energies, with a classical Monte Carlo", "program": "The DFT code and UppASD 6.0.2", "known_error": "Our tests had too few crystals with such spins to give its error."}, "notes": ["These values belong to the calculated collinear order, which may well not be the real one, and another order would have others.", "The couplings are from the energies of collinear orders, with the relaxed crystal held. 23 runs were made, in cells of up to 24 atoms. The k-meshes have 12 to 36 points.", "The model leaves out anisotropy, which can hold a collinear order against a small gain.", "The Curie–Weiss temperature is much rougher than an ordering temperature, and can have the wrong sign where couplings compete.", "A coupling's neighbours are the number of such pairs that an atom of its first site has, on average.", "With the same couplings, quantum spins S would have mean-field and Curie–Weiss temperatures (S + 1)/S times as large as these classical ones.", "The model leaves out the spins' dipolar energy, which matters where they order at a few kelvin.", "The values leave out spin–orbit coupling.", "The remaining notes are on the crystal's structure and ground state.", "Nearly all the compounds of At from which the hull is built are copies of like elements' compounds, so a missing competing phase is likelier than usual.", "Spin–orbit coupling, left out unless a result names it, is strong in At. In our r²SCAN tests it raised four astatides' formation energies by 0.2 eV per At atom, lowered KAtF₄'s by as much, and narrowed the astatides' gaps by up to 0.9 eV.", "The gap in r²SCAN+rVV10 is typically 20 to 30% too narrow, by our tests.", "With spin–orbit coupling a gap in r²SCAN+rVV10 is usually too narrow, so it needn't be nearer the real one than the gap without.", "r²SCAN+rVV10 can choose the wrong magnetic order, or give one to a crystal that really has none."], "caution": "Some of these results are doubtful; see the notes after them.", "values": {"neel_temperature_K": null, "mean_field_temperature_K": null, "curie_weiss_temperature_K": -18, "model_keeps_the_order": false, "magnon_bandwidth_meV": null, "mean_spins_with_what_they_induce_μB": {"Gd": 7.0}, "chief_couplings": [{"pair": "Gd–Gd", "distance_Å": 4.41, "neighbours": 2, "spins": "opposed", "J_meV": -0.21}, {"pair": "Gd–Gd", "distance_Å": 4.45, "neighbours": 4, "spins": "half opposed", "J_meV": -0.27}, {"pair": "Gd–Gd", "distance_Å": 6.15, "neighbours": 2, "spins": "opposed", "J_meV": -1.36}, {"pair": "Gd–Gd", "distance_Å": 7.56, "neighbours": 4, "spins": "half opposed", "J_meV": -0.02}, {"pair": "Gd–Gd", "distance_Å": 7.56, "neighbours": 4, "spins": "parallel", "J_meV": 0.01}, {"pair": "Gd–Gd", "distance_Å": 7.66, "neighbours": 4, "spins": "half opposed", "J_meV": -0.05}, {"pair": "Gd–Gd", "distance_Å": 8.82, "neighbours": 2, "spins": "parallel", "J_meV": -0.05}, {"pair": "Gd–Gd", "distance_Å": 8.88, "neighbours": 2, "spins": "parallel", "J_meV": -0.02}]}, "structure": {"origin_choice": 2, "cell": {"a": 4.412, "b": 6.151, "c": 8.878}, "sites": [["Gd", "2a", 0.25, 0.25, 0.1317], ["Te", "2b", 0.25, 0.75, 0.114], ["At", "2b", 0.25, 0.75, 0.615]], "relaxed_in": "r²SCAN+rVV10", "starting_structure": "a guess, made by putting other elements into another crystal's structure, with its cell estimated from like compounds, by learned potentials and a fit to DFT's volumes"}, "ground_state": {"method": "r²SCAN+rVV10", "program": "dft", "energy_above_hull_meV_per_atom": 4, "magnetic_order": "antiferromagnetic"}, "notes_on_the_results": {"notes": ["They are fitted to E = −Σ J e·e over pairs of unit vectors, so a positive J favours parallel spins. There are 8 couplings, out to 8.9 Å, which take in those of longer bonds. The fit misses the energies by 0.01 meV per spin, where those energies span 3.9 meV per spin.", "All of one atom's couplings add up to: Gd +3.04 meV. In such a sum each counts as positive where it favours this order. In the model, parallel spins lie 3.8 meV per spin above this order, with the structure held.", "Cooled in UppASD, the model ends in a spiral or canted state, 0.04 meV per spin below this order. That gain is 2.3% of the cooled state's energy. In that state the Gd–Gd pairs at 4.45 Å that are opposed in this order have a mean cosine of −0.72, and the Gd–Gd pairs at 4.45 Å that are parallel in this order have a mean cosine of +0.72.", "In a classical Monte Carlo (UppASD) the cooled state orders at 4.0 K, against 12 K in mean field. Since that state isn't the collinear order that was calculated, neither of its temperatures is given as a value. In one direction the order has next to no stiffness, so the Monte Carlo's figure depends much on the shape of the sample that was simulated, and isn't given as a value.", "The remaining notes are on the crystal's structure and ground state.", "The crystal's relaxation moved far from the starting structure."]}, "run_times": {"this_property": ["r²SCAN+rVV10 single point, 17 runs (spin-polarised): from 62 s (6 atoms, 36 k-points) to 3.4 min (12 atoms, 24 k-points) on 4 vCPUs (Intel Xeon), summing to 36 min.", "r²SCAN+rVV10 single point, 6 runs (24 atoms, 12 k-points, spin-polarised): 59 s to 1.9 min each on 16 vCPUs (Intel Xeon), summing to 9.3 min.", "UppASD, classical Heisenberg Monte Carlo temperature scan with the model's ground state (4 spins and 48 couplings per cell, supercells of some thousands of spins): 19 s on 16 vCPUs (Intel Xeon).", "Together these used 5.0 vCPU-hours."]}}